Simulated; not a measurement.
{"subject": "Diffusion of N as an interstitial along the coincidence interface of Al3Sc(111) with N-terminated WC-type TaN(0001)", "series": ["Interstitials diffusing along the coincidence interface of Al3Sc(111) with N-terminated WC-type TaN(0001), in which the moving element changes", "Diffusion of N as an interstitial along interfaces of Al3Sc (L12), in which the liner or cap changes"], "method": "Plane-wave PAW r²SCAN, at a cutoff of 510 eV, with no spin–orbit coupling, zero-point energy, tunnelling or entropy. The periodic cell has 156 sites and one defect, 10.0 Å from its images. Its size is fixed, as are the atoms at its second interface, 13.1 Å away through the Al3Sc and 9.9 Å on the other side. The perfect crystal's cell has 108 sites, and meshes that are about as dense. A learned potential proposed the defect's forms and the hops between them, some of several atoms at once, from 4.5 Å into the Al3Sc, where heights are negative, to 1.0 Å beyond the interface. The guest wasn't tried on the sites of the TaN or inside that, where it may lie lower. An optimiser of ours then relaxed on r²SCAN's forces the forms that might be lowest, and the forms and saddles of the lowest routes, aiming at 0.03 eV/Å, on 4 k-points and with a Gaussian smearing of 0.25 eV. Those runs had no spin. Hops in which atoms pass from site to site in a ring round the cell, or that take an antisite about half its width from the rest of the defect, were left out. Each relaxed hop was traced from end to end, in steps that move no atom by more than about 1 Å, so a short one may have no points but its ends and its top. No frequencies were calculated. Each energy is a single point on 28 k-points, with a search for lower electronic states, extrapolated from a smearing of 0.15 eV. There the program solves a few k-points and interpolates to the rest, and the search's trials take a coarser mesh. The other methods are such single points on r²SCAN's deciding structures, on 28 k-points, scaled to their own volume of Al3Sc: PBEsol (480 eV, lengths × 0.9961) and RPBE (480 eV, lengths × 1.0128). Lengths, charges and moments are r²SCAN's. A route is a chain of hops that carries N on without end, at least partly along the named direction, and its migration barrier is its highest point over that defect's lowest form. Each migration barrier counts from the lowest state in its own cell, so where the interface binds the mover it can have a higher one than the crystal and still carry more.", "known_errors": "In random cases without a gap, a second search, twice as hard and on another potential, changed the easiest direction's value by 0.03 eV on average (2% of the mean value), and by over 0.1 eV in 4 of 32, and the other direction's by 0.02 eV on average (1% of the mean value), and by over 0.1 eV in 3 of 32. In tests, mostly of metals' grain boundaries, a new search in a cell of about twice the area changed the easiest direction's value by 0.15 eV on average (8% of the mean value), and by over 0.1 eV in 7 of 12, and the other direction's by 0.13 eV on average (6% of the mean value), and by over 0.1 eV in 3 of 11. One ordered boundary or interface at 0 K isn't a real one, which is more disordered and has many routes.", "lab_check": "This sort missed its lab check, of activation energies along wires' interfaces. Differences between liners or caps were off by 0.39 eV, or 128% of their measured size. Real liners and caps are often amorphous, and ours are crystals.", "clean_interface": {"method": "r²SCAN", "surface_cells_of_wire_and_partner": [1, 4], "angle_between_their_shortest_lattice_vectors_deg": 0.0, "wire_strain_percent": 0, "partner_principal_strains_percent": [-1.6, -1.6], "wire_thickness_A": 13.1, "partner_thickness_A": 9.9, "wire_atoms_in_a_full_layer": 12, "wire_atoms_added_at_the_interface": 0, "wires_outer_layers": [{"atoms": 12, "spacing_from_the_partners_first_layer_A": 1.2}], "pairs_across_the_interface": {"Al-N": {"shortest_A": 2.01, "within_2.3_A": {"pairs_per_nm2": 31.1, "mean_A": 2.02}}, "Al-Ta": {"shortest_A": 3.06, "within_3.49_A": {"pairs_per_nm2": 31.1, "mean_A": 3.08}}, "Sc-N": {"shortest_A": 2.17, "within_2.89_A": {"pairs_per_nm2": 10.4, "mean_A": 2.17}}, "Sc-Ta": {"shortest_A": 3.2, "within_4.08_A": {"pairs_per_nm2": 10.4, "mean_A": 3.2}}}, "work_of_parting_one_layer_within_the_wire_J_m2": 2.63, "found_by": "learned potentials' searches over translations and the number of the wire's formula units, with the lowest forms relaxed in r²SCAN. The orientation and termination were chosen, and the interface was kept sharp."}, "in_the_perfect_crystal": [{"defect": "N as an interstitial", "searched": {"PET-MAD": {"starts": 25, "forms": 2, "paths": 14}, "r²SCAN": {"forms": 2, "paths": 2}}, "forms": [{"form": "A", "N": {"neighbours_A": {"Al": [2.02, 2.02, 2.02, 2.02], "Sc": [2.16, 2.16]}, "next_atom_beyond_those_A": 3.56, "Voronoi_volume_A3": 8.8, "Bader_charge_e": -2.69}, "over_the_lowest_form_eV": {"r²SCAN": 0.0}}, {"form": "B", "N": {"neighbours_A": {"Al": [1.83, 1.83, 1.84], "Sc": [2.06]}, "next_atom_beyond_those_A": 3.17, "Voronoi_volume_A3": 10.4, "Bader_charge_e": -2.44}, "over_the_lowest_form_eV": {"r²SCAN": 0.7}}], "main_hops": [{"hop": 1, "between_forms": ["B", "B"], "atoms_that_move_A": [["N", 1.68]], "N_at_the_top": {"neighbours_A": {"Al": [1.81, 1.81]}, "next_atom_beyond_those_A": 2.07, "Voronoi_volume_A3": 9.7, "Bader_charge_e": -2.6}, "top_over_its_two_ends_eV": {"r²SCAN": [0.22, 0.22]}, "top_over_the_lowest_form_eV": {"r²SCAN": 0.92}}, {"hop": 2, "between_forms": ["A", "B"], "atoms_that_move_A": [["N", 1.89]], "N_at_the_top": {"neighbours_A": {"Al": [1.79, 1.79]}, "next_atom_beyond_those_A": 2.12, "Voronoi_volume_A3": 10.3, "Bader_charge_e": -2.35}, "top_over_its_two_ends_eV": {"r²SCAN": [1.06, 0.36]}, "top_over_the_lowest_form_eV": {"r²SCAN": 1.06}}], "lowest_route_in_any_direction": {"hops_in_a_repeat": 3, "repeat_A": 4.09, "highest_hop": 2, "migration_barrier_eV": {"r²SCAN": 1.06, "PBEsol": 1.1, "RPBE": 0.9}}}], "at_the_interface": [{"defect": "N as an interstitial", "searched": {"PET-MAD": {"starts": 122, "forms": 20, "paths": 107}, "r²SCAN": {"forms": 3, "paths": 4, "further_tops_looked_at": 5}}, "forms": [{"form": "A", "N": {"height_A": -1.55, "neighbours_A": {"Al": [1.8, 1.86, 1.87], "Sc": [2.04]}, "next_atom_beyond_those_A": 2.62, "Voronoi_volume_A3": 10.2}, "over_the_lowest_form_eV": {"r²SCAN": 0.0}}, {"form": "B", "N": {"height_A": -1.55, "neighbours_A": {"Al": [1.79, 1.85, 1.87], "Sc": [2.04]}, "next_atom_beyond_those_A": 2.62, "Voronoi_volume_A3": 10.2}, "over_the_lowest_form_eV": {"r²SCAN": 0.0}}, {"form": "C", "N": {"height_A": -1.99, "neighbours_A": {"Al": [1.91, 1.96, 2.11, 2.27], "Sc": [2.08, 2.15]}, "next_atom_beyond_those_A": 2.62, "Voronoi_volume_A3": 8.9}, "over_the_lowest_form_eV": {"r²SCAN": 0.25}}], "main_hops": [{"hop": 1, "between_forms": ["A", "C"], "atoms_that_move_A": [["N", 1.9]], "N_at_the_top": {"height_A": -1.84, "neighbours_A": {"Al": [1.8, 1.82], "Sc": [2.05, 2.19]}, "next_atom_beyond_those_A": 2.64, "Voronoi_volume_A3": 10.1}, "top_over_its_two_ends_eV": {"r²SCAN": [0.48, 0.23]}, "top_over_the_lowest_form_eV": {"r²SCAN": 0.48}}, {"hop": 2, "between_forms": ["C", "B"], "atoms_that_move_A": [["N", 1.76]], "N_at_the_top": {"height_A": -1.85, "neighbours_A": {"Al": [1.8, 1.82], "Sc": [2.05, 2.19]}, "next_atom_beyond_those_A": 2.64, "Voronoi_volume_A3": 10.1}, "top_over_its_two_ends_eV": {"r²SCAN": [0.24, 0.49]}, "top_over_the_lowest_form_eV": {"r²SCAN": 0.49}}, {"hop": 3, "between_forms": ["B", "A"], "atoms_that_move_A": [["N", 2.46]], "N_at_the_top": {"height_A": -2.03, "neighbours_A": {"Al": [1.76, 1.89, 1.9], "Sc": [2.15]}, "next_atom_beyond_those_A": 2.94, "Voronoi_volume_A3": 10.8}, "top_over_its_two_ends_eV": {"r²SCAN": [0.56, 0.56]}, "top_over_the_lowest_form_eV": {"r²SCAN": 0.56}}], "lowest_route_along_[10-1]": {"hops_in_a_repeat": 3, "repeat_A": {"[10-1]": 5.78, "[-12-1]": 0.0}, "highest_hop": 3, "migration_barrier_eV": {"r²SCAN": 0.56, "PBEsol": 0.53, "RPBE": 0.51}}, "lowest_route_along_[-12-1]": {"hops_in_a_repeat": 3, "repeat_A": {"[10-1]": 2.89, "[-12-1]": 5.0}, "highest_hop": 3, "migration_barrier_eV": {"r²SCAN": 0.56, "PBEsol": 0.53, "RPBE": 0.51}}}], "result": {"in the perfect crystal": {"migration_barrier_eV": {"r²SCAN": 1.06, "PBEsol": 1.1, "RPBE": 0.9}}, "along [10-1]": {"migration_barrier_eV": {"r²SCAN": 0.56, "PBEsol": 0.53, "RPBE": 0.51}}, "along [-12-1]": {"migration_barrier_eV": {"r²SCAN": 0.56, "PBEsol": 0.53, "RPBE": 0.51}}, "segregation_energy_eV_negative_if_bound": {"r²SCAN": -0.34, "PBEsol": -0.08, "RPBE": -0.28}, "easiest_top_over_the_lowest_state_in_the_perfect_crystal_eV": {"r²SCAN": 0.22, "PBEsol": 0.45, "RPBE": 0.23}, "easiest_direction_less_the_perfect_crystal_eV": {"r²SCAN": -0.5, "PBEsol": -0.57, "RPBE": -0.39}, "agreement": "The methods agree on the sign. In r²SCAN, PBEsol and RPBE the migration barrier is lower along the interface. They span 0.18 eV, or 32% of the largest.", "with_the_segregation_energy_counted": {"about": "That difference plus the segregation energy is the change in the activation energy of the flux that this defect carries, while it's dilute and in equilibrium with the perfect crystal. A strongly bound one soon fills its sites, and then gains less. Another defect may carry more.", "easiest_direction_less_the_perfect_crystal_eV": {"r²SCAN": -0.84, "PBEsol": -0.65, "RPBE": -0.68}, "agreement": "The methods agree on the sign. In r²SCAN, PBEsol and RPBE that flux has a lower activation energy along the interface. They span 0.19 eV, or 23% of the largest."}, "log10_rates": {"about": "The common logarithm of (kT/h) exp(−E/kT), per second, with that migration barrier as E. The prefactor is assumed, and entropies and correlation are left out, so it may be off by a few powers of ten. It's for a defect that is already there.", "at_100_C": {"easiest direction": {"r²SCAN": 5.3, "PBEsol": 5.7, "RPBE": 6.0, "spread": 0.7}, "perfect crystal": {"r²SCAN": -1.4, "PBEsol": -2.0, "RPBE": 0.7, "spread": 2.7}}, "at_400_C": {"easiest direction": {"r²SCAN": 9.0, "PBEsol": 9.2, "RPBE": 9.3, "spread": 0.3}, "perfect crystal": {"r²SCAN": 5.2, "PBEsol": 4.9, "RPBE": 6.4, "spread": 1.5}}}}, "structures": {"of": "N as an interstitial, at the interface, relaxed in r²SCAN", "cell_A": [[8.6688, 5.0049, 0.0], [-8.6688, 5.0049, 0.0], [-2.8896, 1.6683, 22.9648]], "interface_at_z_A": 11.48, "symbols": "Sc Al Al Al Ta Ta Ta Ta N N N N Sc Al Al Al Ta Ta Ta Ta N N N N Sc Al Al Al Ta Ta Ta Ta N N N N Sc Al Al Al Sc Al Al Al Sc Al Al Al Sc Al Al Al Al Al Al Sc N N N N Ta Ta Ta Ta N N N N Ta Ta Ta Ta N N N N Sc Al Al Al Sc Al Al Al Sc Al Al Al Sc Al Al Al Al Al Al Sc N N N N Ta Ta Ta Ta N N N N Ta Ta Ta Ta N N N N Sc Al Al Al Sc Al Al Al Sc Al Al Al Sc Al Al Al Al Al Al Sc N N N N Ta Ta Ta Ta N N N N Ta Ta Ta Ta N N N N N", "lowest_form_A": [[-2.89, 5.0, 22.12], [1.42, 2.52, 21.87], [-0.0, 4.97, 21.87], [-1.42, 2.52, 21.87], [-0.0, 1.66, 19.3], [1.45, 4.17, 19.3], [2.89, 1.67, 19.3], [-1.45, 4.17, 19.3], [-1.4, 5.86, 20.74], [-2.89, 3.28, 20.74], [-4.38, 5.86, 20.74], [-0.0, 3.34, 20.67], [-5.78, 10.01, 22.12], [-1.47, 7.52, 21.87], [-2.89, 9.98, 21.87], [-4.31, 7.52, 21.87], [-2.89, 6.67, 19.3], [-1.44, 9.18, 19.3], [-0.0, 6.67, 19.3], [-4.34, 9.18, 19.3], [-4.29, 10.87, 20.74], [-5.78, 8.29, 20.74], [-7.27, 10.87, 20.74], [-2.89, 8.34, 20.67], [-0.0, 10.01, 22.12], [4.31, 7.52, 21.87], [2.89, 9.98, 21.87], [1.47, 7.52, 21.87], [2.89, 6.67, 19.3], [4.34, 9.18, 19.3], [5.78, 6.67, 19.3], [1.44, 9.18, 19.3], [1.49, 10.87, 20.74], [-0.0, 8.29, 20.74], [-1.49, 10.87, 20.74], [2.89, 8.34, 20.67], [2.88, 1.66, 1.31], [-1.48, 4.18, 1.41], [-0.01, 1.62, 1.41], [1.46, 4.17, 1.42], [-2.9, 4.99, 3.75], [1.45, 2.48, 3.74], [-0.01, 5.0, 3.74], [-1.46, 2.48, 3.73], [-0.01, 3.33, 6.09], [4.32, 0.81, 6.1], [2.88, 3.32, 6.1], [1.48, 0.81, 6.07], [2.91, 1.63, 8.47], [-1.45, 4.14, 8.48], [-0.02, 1.51, 8.19], [1.43, 4.14, 8.48], [1.45, 2.5, 10.98], [0.0, 5.05, 10.94], [-1.43, 2.5, 10.95], [-2.88, 4.99, 10.75], [-1.42, 5.86, 12.11], [-2.88, 3.3, 12.12], [-4.36, 5.86, 12.11], [0.0, 3.38, 12.1], [0.0, 1.67, 13.51], [1.45, 4.18, 13.52], [2.89, 1.67, 13.53], [-1.45, 4.18, 13.52], [-1.45, 5.84, 14.97], [-2.89, 3.34, 14.97], [-4.33, 5.84, 14.96], [0.0, 3.34, 14.96], [0.0, 1.67, 16.41], [1.45, 4.17, 16.41], [2.89, 1.67, 16.41], [-1.44, 4.17, 16.41], [-1.45, 5.84, 17.85], [-2.89, 3.34, 17.85], [-4.33, 5.84, 17.85], [0.0, 3.34, 17.85], [-0.01, 6.66, 1.31], [-4.37, 9.18, 1.41], [-2.9, 6.63, 1.42], [-1.43, 9.18, 1.42], [-5.79, 9.99, 3.75], [-1.44, 7.48, 3.74], [-2.9, 9.99, 3.73], [-4.35, 7.48, 3.74], [-2.91, 8.31, 6.13], [1.43, 5.82, 6.1], [-0.01, 8.31, 6.11], [-1.44, 5.82, 6.1], [-0.01, 6.63, 8.49], [-4.33, 9.14, 8.5], [-2.9, 6.65, 8.48], [-1.49, 9.11, 8.47], [-1.39, 7.48, 10.93], [-2.9, 10.06, 10.92], [-4.39, 7.48, 10.92], [-5.79, 10.0, 10.75], [-4.3, 10.86, 12.1], [-5.78, 8.31, 12.12], [-7.25, 10.86, 12.11], [-2.89, 8.34, 11.99], [-2.89, 6.68, 13.5], [-1.44, 9.18, 13.5], [0.0, 6.68, 13.53], [-4.34, 9.18, 13.5], [-4.34, 10.84, 14.96], [-5.78, 8.35, 14.97], [-7.22, 10.85, 14.97], [-2.89, 8.35, 14.95], [-2.89, 6.68, 16.4], [-1.44, 9.18, 16.4], [0.0, 6.68, 16.41], [-4.33, 9.18, 16.4], [-4.34, 10.84, 17.85], [-5.78, 8.35, 17.85], [-7.22, 10.84, 17.85], [-2.89, 8.34, 17.85], [5.77, 6.66, 1.31], [1.41, 9.18, 1.42], [2.88, 6.63, 1.42], [4.35, 9.18, 1.42], [-0.01, 9.99, 3.75], [4.34, 7.48, 3.74], [2.89, 9.99, 3.73], [1.43, 7.48, 3.74], [2.89, 8.3, 6.13], [7.16, 5.81, 6.06], [5.77, 8.32, 6.1], [4.33, 5.81, 6.1], [5.73, 6.64, 8.46], [1.47, 9.11, 8.47], [2.88, 6.65, 8.48], [4.32, 9.15, 8.5], [4.39, 7.48, 10.92], [2.9, 10.06, 10.93], [1.39, 7.48, 10.93], [0.0, 10.04, 10.72], [1.48, 10.86, 12.13], [0.0, 8.31, 12.11], [-1.48, 10.86, 12.12], [2.89, 8.34, 11.99], [2.89, 6.68, 13.5], [4.34, 9.18, 13.5], [5.78, 6.68, 13.52], [1.44, 9.18, 13.5], [1.44, 10.84, 14.96], [0.0, 8.35, 14.96], [-1.44, 10.84, 14.96], [2.89, 8.34, 14.95], [2.89, 6.68, 16.4], [4.33, 9.18, 16.4], [5.78, 6.68, 16.41], [1.45, 9.18, 16.4], [1.44, 10.84, 17.85], [0.0, 8.35, 17.85], [-1.44, 10.84, 17.85], [2.89, 8.34, 17.85], [0.03, 1.91, 9.94]], "top_of_the_easiest_route_A": [[-2.89, 5.0, 22.12], [1.42, 2.52, 21.87], [0.0, 4.97, 21.87], [-1.42, 2.52, 21.87], [0.0, 1.66, 19.3], [1.45, 4.17, 19.3], [2.89, 1.67, 19.3], [-1.45, 4.17, 19.3], [-1.4, 5.86, 20.74], [-2.89, 3.28, 20.74], [-4.38, 5.86, 20.74], [0.0, 3.34, 20.67], [-5.78, 10.01, 22.12], [-1.47, 7.52, 21.87], [-2.89, 9.98, 21.87], [-4.31, 7.52, 21.87], [-2.89, 6.67, 19.3], [-1.44, 9.18, 19.3], [0.0, 6.67, 19.3], [-4.34, 9.18, 19.3], [-4.29, 10.87, 20.74], [-5.78, 8.29, 20.74], [-7.27, 10.87, 20.74], [-2.89, 8.34, 20.67], [0.0, 10.01, 22.12], [4.31, 7.52, 21.87], [2.89, 9.98, 21.87], [1.47, 7.52, 21.87], [2.89, 6.67, 19.3], [4.34, 9.18, 19.3], [5.78, 6.67, 19.3], [1.44, 9.18, 19.3], [1.49, 10.87, 20.74], [0.0, 8.29, 20.74], [-1.49, 10.87, 20.74], [2.89, 8.34, 20.67], [2.89, 1.66, 1.31], [-1.46, 4.18, 1.42], [0.0, 1.64, 1.42], [1.47, 4.18, 1.42], [-2.89, 5.0, 3.75], [1.45, 2.49, 3.75], [0.0, 5.01, 3.75], [-1.45, 2.5, 3.75], [0.0, 3.34, 6.15], [4.32, 0.82, 6.1], [2.89, 3.32, 6.09], [1.44, 0.84, 6.11], [2.9, 1.7, 8.48], [-1.42, 4.2, 8.5], [0.02, 1.7, 8.51], [1.44, 4.18, 8.51], [1.5, 2.49, 10.91], [-0.0, 5.04, 10.9], [-1.46, 2.54, 10.91], [-2.89, 4.98, 10.73], [-1.42, 5.85, 12.11], [-2.89, 3.31, 12.14], [-4.36, 5.85, 12.11], [0.01, 3.34, 12.02], [0.0, 1.67, 13.5], [1.45, 4.17, 13.5], [2.89, 1.67, 13.52], [-1.45, 4.18, 13.51], [-1.45, 5.84, 14.96], [-2.89, 3.35, 14.97], [-4.33, 5.84, 14.96], [0.0, 3.34, 14.95], [0.0, 1.67, 16.4], [1.44, 4.17, 16.4], [2.89, 1.67, 16.41], [-1.44, 4.17, 16.41], [-1.45, 5.84, 17.85], [-2.89, 3.34, 17.85], [-4.33, 5.84, 17.85], [0.0, 3.34, 17.85], [0.0, 6.67, 1.31], [-4.36, 9.19, 1.42], [-2.89, 6.63, 1.41], [-1.42, 9.19, 1.42], [-5.77, 10.0, 3.76], [-1.43, 7.49, 3.72], [-2.89, 10.02, 3.73], [-4.34, 7.49, 3.72], [-2.89, 8.29, 6.05], [1.45, 5.84, 6.11], [0.01, 8.32, 6.08], [-1.43, 5.83, 6.1], [-0.0, 6.7, 8.48], [-4.32, 9.16, 8.41], [-2.88, 6.69, 8.49], [-1.44, 9.16, 8.39], [-1.39, 7.42, 10.92], [-2.89, 10.07, 11.2], [-4.39, 7.42, 10.92], [-5.81, 10.03, 10.76], [-4.32, 10.88, 12.09], [-5.77, 8.31, 12.11], [-7.25, 10.86, 12.1], [-2.89, 8.32, 12.0], [-2.89, 6.67, 13.5], [-1.43, 9.17, 13.51], [0.0, 6.67, 13.52], [-4.35, 9.17, 13.51], [-4.34, 10.84, 14.96], [-5.78, 8.35, 14.96], [-7.22, 10.84, 14.96], [-2.89, 8.34, 14.95], [-2.89, 6.67, 16.4], [-1.44, 9.18, 16.4], [0.0, 6.67, 16.41], [-4.33, 9.18, 16.4], [-4.34, 10.84, 17.85], [-5.78, 8.34, 17.85], [-7.22, 10.84, 17.85], [-2.89, 8.34, 17.85], [5.78, 6.67, 1.31], [1.42, 9.19, 1.42], [2.89, 6.64, 1.42], [4.36, 9.18, 1.42], [-0.0, 10.0, 3.75], [4.34, 7.5, 3.75], [2.89, 10.01, 3.75], [1.45, 7.5, 3.75], [2.89, 8.34, 6.16], [7.22, 5.83, 6.12], [5.78, 8.33, 6.1], [4.35, 5.83, 6.12], [5.79, 6.72, 8.51], [1.46, 9.19, 8.51], [2.88, 6.7, 8.51], [4.31, 9.21, 8.5], [4.35, 7.55, 10.91], [2.89, 10.05, 10.9], [1.39, 7.5, 10.91], [0.03, 10.03, 10.76], [1.47, 10.86, 12.1], [-0.01, 8.31, 12.11], [-1.46, 10.88, 12.09], [2.88, 8.34, 12.02], [2.89, 6.67, 13.5], [4.34, 9.18, 13.51], [5.78, 6.69, 13.54], [1.44, 9.18, 13.5], [1.44, 10.84, 14.96], [0.0, 8.35, 14.96], [-1.44, 10.84, 14.96], [2.89, 8.34, 14.95], [2.89, 6.67, 16.4], [4.33, 9.18, 16.41], [5.78, 6.67, 16.41], [1.44, 9.18, 16.4], [1.44, 10.84, 17.85], [0.0, 8.34, 17.85], [-1.44, 10.84, 17.85], [2.89, 8.34, 17.85], [5.8, 4.79, 9.46]]}, "run_times": ["search for forms and paths on the learned potential PET-MAD (157 atoms): 1,028 s on 16 vCPUs (Intel Xeon).", "r²SCAN relaxations of forms, paths and saddles in the DFT code, 6 runs (157 atoms): 25 to 44 s each on one H100.", "force constants on the learned potential PET-MAD, from which DFT's optimiser starts, 4 runs (157 atoms): 64 to 78 s each on 8 vCPUs (AMD EPYC, Intel Xeon).", "search for forms and paths on the learned potential PET-MAD, 9 runs (109 to 157 atoms): 2 to 772 s each on 8 vCPUs (AMD EPYC, Intel Xeon).", "r²SCAN single point, with a search for lower electronic states, in the DFT code, 6 runs (157 atoms): 45 to 48 s each on one H100.", "PBEsol stresses of the perfect crystal, for its lattice, in the DFT code (4 atoms): 5 s on 16 vCPUs (AMD EPYC).", "PBEsol single point, with a search for lower electronic states, in the DFT code, 3 runs (157 atoms): 21 s each on one H100.", "RPBE stresses of the perfect crystal, for its lattice, in the DFT code (4 atoms): 5 s on 16 vCPUs (AMD EPYC).", "RPBE single point, with a search for lower electronic states, in the DFT code, 3 runs (157 atoms): 22 to 24 s each on one H100.", "r²SCAN single point, with a search for lower electronic states, in the DFT code (156 atoms): 55 s on one H200.", "PBEsol single point, with a search for lower electronic states, in the DFT code (156 atoms): 21 s on one H200.", "RPBE single point, with a search for lower electronic states, in the DFT code (156 atoms): 22 s on one H200.", "r²SCAN relaxations of forms, paths and saddles in the DFT code, 4 runs (109 atoms): 300 to 660 s each on 8 vCPUs (Intel Xeon).", "r²SCAN single point, with a search for lower electronic states, in the DFT code, 5 runs (108 to 109 atoms): 318 to 807 s each on 8 vCPUs (AMD EPYC, Intel Xeon).", "PBEsol single point, with a search for lower electronic states, in the DFT code, 3 runs (108 to 109 atoms): 115 to 207 s each on 8 vCPUs (AMD EPYC, Intel Xeon).", "RPBE single point, with a search for lower electronic states, in the DFT code, 3 runs (108 to 109 atoms): 118 to 182 s each on 8 vCPUs (AMD EPYC, Intel Xeon)."]}